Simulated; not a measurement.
{"formula": "Ca4Ru2O9", "space_group": "P2_1/c", "property": "magnetic ordering temperature, exchange couplings and magnons", "method": {"name": "r²SCAN linear response, with a classical Monte Carlo", "program": "The DFT code and UppASD 6.0.2"}, "notes": ["The spins are turned slightly, with all the electrons free to relax, and the energy is mapped on E = −Σ J e·e over pairs of unit vectors, so a positive J favours parallel spins.", "The magnons are from linear spin-wave theory without anisotropy.", "The Curie–Weiss temperature is much rougher than an ordering temperature, and can have the wrong sign where couplings compete.", "A coupling's neighbours are the number of such pairs that an atom of its first site has, on average.", "With the same couplings, quantum spins S would have mean-field and Curie–Weiss temperatures (S + 1)/S times as large as these classical ones.", "An element's sites are numbered as they come in the structure.", "The remaining notes are on the crystal's structure and ground state.", "r²SCAN can choose the wrong magnetic order, or give one to a crystal that really has none."], "caution": "The crystal's structure or ground state is in some doubt; see the notes after the results.", "values": {"neel_temperature_K": 92, "mean_field_temperature_K": 189, "curie_weiss_temperature_K": -310, "model_keeps_the_order": true, "magnon_bandwidth_meV": 34, "fastest_magnon_speed_km_per_s": 17, "slowest_magnon_speed_km_per_s": 6.4, "mean_spins_with_what_they_induce_μB": {"Ru1": 2.84, "Ru2": 2.85}, "chief_couplings": [{"pair": "Ru1–Ru2", "distance_Å": 3.89, "neighbours": 1, "spins": "opposed", "J_meV": -20.2}, {"pair": "Ru1–Ru2", "distance_Å": 3.89, "neighbours": 1, "spins": "opposed", "J_meV": -13.2}, {"pair": "Ru1–Ru2", "distance_Å": 3.91, "neighbours": 1, "spins": "opposed", "J_meV": -20.9}, {"pair": "Ru2–Ru2", "distance_Å": 5.52, "neighbours": 2, "spins": "parallel", "J_meV": -3.6}, {"pair": "Ru2–Ru2", "distance_Å": 5.69, "neighbours": 4, "spins": "half opposed", "J_meV": -2.8}, {"pair": "Ru1–Ru1", "distance_Å": 5.6, "neighbours": 2, "spins": "opposed", "J_meV": -4.5}, {"pair": "Ru1–Ru1", "distance_Å": 5.6, "neighbours": 1, "spins": "opposed", "J_meV": -2.3}, {"pair": "Ru1–Ru1", "distance_Å": 5.68, "neighbours": 2, "spins": "parallel", "J_meV": -3.1}]}, "structure": {"cell": {"a": 13.525, "b": 5.683, "c": 9.541, "beta": 90.92}, "sites": [["Ca", "2a", 0, 0, 0], ["Ca", "2b", 0.5, 0, 0], ["Ca", "4e", 0.0799, 0.0596, 0.332], ["Ca", "4e", 0.2553, 0.5631, 0.512], ["Ca", "4e", 0.4085, 0.059, 0.6641], ["Ru", "4e", 0.1689, 0.5033, 0.1734], ["Ru", "4e", 0.3299, 0.0064, 0.3395], ["O", "4e", 0.0588, 0.1767, 0.6091], ["O", "4e", 0.0938, 0.717, 0.6499], ["O", "4e", 0.1291, 0.0395, 0.8594], ["O", "4e", 0.2151, 0.535, 0.9709], ["O", "4e", 0.2503, 0.2043, 0.2009], ["O", "4e", 0.2847, 0.7062, 0.2363], ["O", "4e", 0.3679, 0.2175, 0.9349], ["O", "4e", 0.4049, 0.6815, 0.966], ["O", "4e", 0.4403, 0.0367, 0.2191]], "relaxed_in": "r²SCAN", "starting_structure": "a guess, made by putting other elements into another crystal's structure, and relaxing or resizing it with learned potentials"}, "ground_state": {"method": "r²SCAN", "program": "dft", "energy_above_hull_meV_per_atom": 0, "magnetic_order": "antiferromagnetic"}, "notes_on_the_results": {"notes": ["In this calculation it is an insulator. The moments on O1 (0.18 μB), O2 (0.18 μB), O3 (0.19 μB), O7 (0.19 μB), O8 (0.18 μB) and O9 (0.18 μB) count as induced, and not as spins. Induced moments are by Hirshfeld's partitioning.", "All of one atom's couplings add up to: Ru1 +52.5, Ru2 +44.9 meV. In such a sum each counts as positive where it favours this order. The model fades them out between 7 and 14 Å, and each sum is of the faded ones, though the chief couplings are given whole. In the model, parallel spins lie 64 meV per spin above this order, with the structure held.", "In the model this order is stable against every small turn, so no spiral, canting or other order lies lower.", "The response is on a k-mesh of 30 points, with a smearing of 0.05 eV.", "Moments on 4d and 5d elements, here Ru, often shrink when they're turned far, which this model leaves out.", "The remaining notes are on the crystal's structure and ground state.", "Without a U, the gap in r²SCAN of a compound with moments on an open d shell can be several times too narrow.", "The ground state leaves out spin–orbit coupling, which is strong on Ru, and can change or remove the moments, and with them the order and any gap."]}, "run_times": {"this_property": ["r²SCAN single point (60 atoms, 24 k-points, spin-polarised, light settings): 38 s on 16 vCPUs (AMD EPYC).", "r²SCAN single point with exchange couplings (60 atoms, 30 k-points, spin-polarised): 25 min on 16 vCPUs (Intel Xeon).", "UppASD, classical Heisenberg Monte Carlo temperature scan with the model's ground state and spin waves (8 spins and 472 couplings per cell, supercells of some thousands of spins): 88 s on 2 vCPUs (AMD EPYC).", "Together these used 6.9 vCPU-hours."]}}